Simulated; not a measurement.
{"property": "binding of a point defect to a dislocation", "host": "Mo", "host_structure": "bcc", "dislocation": "1/2⟨111⟩ edge dislocation", "burgers_vector": "1/2⟨111⟩, 2.71 Å long", "line": "⟨112⟩", "glide_plane": "{110}", "defect": "Nb in place of Mo", "series": ["Substitutes for Mo, and its vacancy, at the 1/2⟨111⟩ edge dislocation in Mo, by defect", "Nb in place of Mo at the dislocations of Mo, by dislocation", "Substitutional Nb at the 1/2⟨111⟩ edge dislocation in bcc elements, by host"], "definition": "The defect's energy in the perfect crystal less that at its best place found at the core, each over the same cell without it, so that a positive value means attraction. The defect is defined by the atoms added and removed, and may take any shape.", "cell": "A periodic cell of 609 atoms, 7.7 Å long along the line, has two straight dislocations of opposite sign. Each lies 24 Å from the nearest other, and the cell was strained to cancel its mean normal stresses across the line, which leaves shear stresses of up to 0.1 GPa. One dislocation takes the defect.", "method": "Plane-wave PAW DFT in our DFT code, at 0 K, with no vibrations or spin–orbit coupling. Every run has a cutoff of 330 eV (the middle of its fade, and below the program's default for many elements) and Gaussian smearing of 0.25 eV. PBEsol relaxed the structures, at its own lattice. The values in r²SCAN and RPBE are single points on those, scaled to each one's own volume. Each supercell's energy follows our DFT code's search for lower electronic states, magnetic ones included. The reference is a perfect supercell of 216 atoms with the same length along the line. Forces are under 0.02 eV/Å, with the atoms over 11 Å across the line from the defect held, on a 1×1×2 k-mesh that is shifted by a quarter step. Half-shifted meshes of 2×2×8 and 3×3×8 in the two cells, run from the same moments with no new search, change PBEsol's binding by +0.02 eV, which is added to each method's value. They also decide between places within 0.08 eV.", "search": "At the core the learned potential PET-MAD made 48 relaxations, from unlike sites and from random leaps. DFT relaxed 5 structures: the lowest of those and some sites picked for their strain or bonding. The perfect crystal was searched likewise, with 1 in DFT.", "known_errors": "This kind of calculation narrowly missed its check against measurements. r²SCAN gave 9 of 13 bindings within a factor of 1.5 (median error 18%), while H in Al, N in Fe, O in Ta and Ag in Al were 36 to 70% too weak. Differences between like cases had 13 of 16 signs right, but a median error of 53%, where 50% was allowed. That covers only the hosts Al, Fe, Ni, Cu, Ag, Ta and W. In a test with embedded-atom potentials, this cell bound a vacancy 6% more strongly in W and 2% more strongly in Fe than a cell over twice as wide. In 5 DFT repeats, a line at least half as long again changed the binding by 0.015 eV (3%) on average. In 11 random cases, a search twice as wide and from another seed changed none by over 0.03 eV (3%). On nine bindings in Al, Cu, Mo and W, eight of them in smaller cells, r²SCAN in VASP differed by 0.012 eV (2%) on average, and by at most 0.035 eV (9%). On 27 in Al, Nb and Ta it differed by 0.029 eV (4%) on average, and most for Fe, whose moments differed too: by 0.12 eV (14%) in Ta, and by 0.23 eV in Nb, where our DFT code found no binding. In 58 tests of r²SCAN, PBEsol and RPBE on small cells, these settings gave forces within 0.5% of those at 600 eV with the default cores.", "binding_energy_eV": {"PBEsol": 0.3, "r²SCAN": 0.34, "RPBE": 0.29}, "agreement": "All find attraction. They span 0.05 eV, or 16% of their mean size.", "by_place": {"about": "PBEsol's binding at each unlike place that it relaxed, on the relaxations' mesh, plus the finer meshes' change of the best place's binding. So the other rows can be 0.1 eV off.", "columns": ["x from the core's middle (Å)", "y", "the clean site's volume (% over the crystal's)", "nearest atoms", "binding (eV)"], "rows": [[0.3, 1.7, 15.5, "14 Mo at 2.69–3.36 Å", 0.3], [-0.8, 1.7, 15.0, "12 Mo at 2.69–3.31 Å", 0.29], [-4.7, -13.9, 0.0, "14 Mo at 2.72–3.15 Å", 0.0, "between the dislocations"], [-0.2, -2.9, -4.9, "14 Mo at 2.60–3.11 Å", -0.18], [-1.8, -0.5, -2.7, "9 Mo at 2.47–3.01 Å", -0.27]]}, "structures_in_PBEsol": {"about": "Of the main states. Atoms are given in Å from the guest, with z along the line, and at the core y normal to {110}. The crystal's nearest neighbours are 2.71 Å apart. A Löwdin charge depends on its basis, and suits only a comparison of the two places.", "clean_core": {"atoms_unlike_the_crystal's_by_common_neighbour_analysis_in_7.67_ang_of_line": {"other": 12}}, "at_the_core": {"ang_from_the_core's_middle": 1.7, "side": "away from the extra half-plane (stretched)", "clean_site's_Voronoi_volume_percent_over_the_crystal's": 15.5, "nearest_atoms": "14 Mo at 2.69–3.36 Å", "ang_off_its_site": 0.07, "host_atoms_that_moved_over_0.3_bonds": 0, "Lowdin_charge_e": 0.1, "moment_added_to_the_cell_muB": 0.0, "atoms": ["Nb 0.00 0.00 0.00", "Mo 0.94 2.16 -1.30", "Mo -1.03 2.15 1.28", "Mo 0.31 -2.39 1.30", "Mo -0.47 -2.40 -1.32", "Mo 1.16 0.04 2.61", "Mo -1.21 0.04 -2.62", "Mo 3.15 0.13 0.03", "Mo 1.93 2.18 1.28", "Mo -2.01 2.16 -1.29", "Mo 1.97 -2.25 -1.23", "Mo -3.24 0.11 -0.05", "Mo 2.16 0.08 -2.52", "Mo -2.12 -2.28 1.21", "Mo -2.24 0.07 2.50", "Mo 2.78 -2.18 1.31", "Mo -2.94 -2.21 -1.34"]}, "in_the_perfect_crystal": {"nearest_atoms": "14 Mo at 2.73–3.14 Å", "ang_off_its_site": 0.0, "host_atoms_that_moved_over_0.3_bonds": 0, "Lowdin_charge_e": 0.05, "moment_added_to_the_cell_muB": 0.0, "atoms": ["Nb 0.00 0.00 0.00", "Mo 0.91 0.00 2.57", "Mo -0.91 0.00 -2.57", "Mo 0.91 -2.23 -1.29", "Mo -0.91 2.23 1.29", "Mo -0.91 -2.23 1.29", "Mo 0.91 2.23 -1.29", "Mo 2.73 0.00 0.00", "Mo -2.73 0.00 0.00", "Mo 1.81 -2.22 1.28", "Mo 1.81 2.22 1.28", "Mo -1.81 -2.22 -1.28", "Mo -1.81 2.22 -1.28", "Mo -1.81 0.00 2.57", "Mo 1.81 0.00 -2.57"]}}, "run_times": ["PBEsol relaxation of the host alone in the dipole's cell, with a search for lower electronic states, in our DFT code (609 atoms): 185 s on one H200.", "a search of a defect's sites and shapes, with the learned potential PET-MAD, 2 runs (216 to 609 atoms): 101 to 171 s each on 16 vCPUs (AMD EPYC).", "PBEsol relaxation of the defect in the dipole's cell, with a search for lower electronic states, in our DFT code, 4 runs (609 atoms): 165 to 186 s each on one H100.", "PBEsol relaxation of the defect in the dipole's cell, with a search for lower electronic states, in our DFT code (609 atoms): 159 s on one H200.", "PBEsol single point of the host alone in the dipole's cell, on a finer mesh, in our DFT code (609 atoms): 98 s on one H100.", "PBEsol single point of the defect in the dipole's cell, on a finer mesh, in our DFT code, 2 runs (609 atoms): 77 to 78 s each on one H200.", "r²SCAN single point of the defect in the dipole's cell, with a search for lower electronic states, in our DFT code (609 atoms): 345 s on one H200.", "r²SCAN single point of the host alone in the dipole's cell, with a search for lower electronic states, in our DFT code (609 atoms): 339 s on one H100.", "RPBE single point of the defect in the dipole's cell, with a search for lower electronic states, in our DFT code (609 atoms): 149 s on one H200.", "RPBE single point of the host alone in the dipole's cell, with a search for lower electronic states, in our DFT code (609 atoms): 151 s on one H200.", "PBEsol relaxation of the host alone in the perfect supercell, with a search for lower electronic states, in our DFT code (216 atoms): 730 s on 16 vCPUs (AMD EPYC).", "PBEsol relaxation of the defect in the perfect supercell, with a search for lower electronic states, in our DFT code (216 atoms): 756 s on 16 vCPUs (AMD EPYC).", "PBEsol single point of the host alone in the perfect supercell, on a finer mesh, in our DFT code (216 atoms): 25 s on one H200.", "PBEsol single point of the defect in the perfect supercell, on a finer mesh, in our DFT code (216 atoms): 25 s on one H200.", "r²SCAN single point of the defect in the perfect supercell, with a search for lower electronic states, in our DFT code (216 atoms): 1,751 s on 16 vCPUs (AMD EPYC).", "r²SCAN single point of the host alone in the perfect supercell, with a search for lower electronic states, in our DFT code (216 atoms): 1,361 s on 16 vCPUs (AMD EPYC).", "RPBE single point of the defect in the perfect supercell, with a search for lower electronic states, in our DFT code (216 atoms): 864 s on 16 vCPUs (AMD EPYC).", "RPBE single point of the host alone in the perfect supercell, with a search for lower electronic states, in our DFT code (216 atoms): 723 s on 16 vCPUs (AMD EPYC)."]}